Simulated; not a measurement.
{"title": "Diffusion of Pd through ordered Ta₄N₃, as an interstitial", "series": ["Guests in ordered Ta₄N₃, between the sites", "Pd in conducting nitrides, between the sites"], "method": "Plane-wave PAW DFT in our DFT code, in a neutral periodic cell of the ideal crystal, of fixed size, at 0 K, with no zero-point energy or spin–orbit coupling. The learned potentials PET-MAD-S 1.6 and PET-OMat-S 1.0 proposed starting structures, and give none of the values. r²SCAN relaxed them with quicker settings: a 2×2×2 k-mesh, a smearing of 0.2 eV, coarser grids, larger cores for a host's late metals, and plane waves that fade out around 390 eV. r²SCAN's energies are single points at those structures, on a 6×6×6 mesh (interpolated from a coarser one) with that cutoff at 510 eV and a search for lower electronic and magnetic states, and are extrapolated from a smearing of 0.1 eV to none. PBEsol, RPBE and optB86b-vdW gave single points on the coarse mesh, with spin only where r²SCAN has moments and with those structures stretched to each one's own lattice, and take r²SCAN's correction for the mesh. Tantalum has 13 valence electrons.", "search": "As the barrier was high, each potential first led a narrow search of its own. Since a low form had been set aside, a wider search let a displaced atom go about 6.1 Å from the guest, in place of 4.7. That one isn't kept. In the one that is, the potential found 61 forms and tried 254 paths between them. Over all the searches, r²SCAN made 88 relaxations, screened the saddles that could matter by single points, and made 48 climbing-image elastic bands, from bent starts. No saddle's vibrations were calculated. The search lets the guest push out a host atom that stays near, but adds no other defect to the ideal crystal. This is diffusion through the perfect lattice, while in a real film grain boundaries are often much faster.", "definitions": "The migration barrier is the highest saddle of the lowest path found on which the guest can travel without end, over the defect's lowest form. The highest saddle over the guest's own element is the solution energy plus the barrier. The guest comes from face-centred cubic Pd. A relaxation volume is by how much the defect would swell the crystal at a fixed shape (which the bulk modulus also assumes), and directions are on the conventional cell's three axes.", "known_errors": "Interstitials' barriers in compounds haven't been checked against measurements. In tests, a final mesh 1.6 times as dense moved 9 barriers by 0.01 eV on average (0.4% of their size, and 0.03 eV at most), and 21 vacancies' formation energies by 0.03 eV on average (1.4% of their size, and 0.13 eV at most). Cells of twice the size moved 14 barriers by 0.09 eV on average (3.0% of their size, and 0.39 eV at most), and 12 vacancies' formation energies by 0.07 eV on average (2.3% of their size, and 0.29 eV at most). VASP in our DFT code's place moved 7 barriers by 0.01 eV on average (0.3% of their size, and 0.02 eV at most), and 4 vacancies' formation energies by 0.01 eV on average (0.3% of their size, and 0.02 eV at most). The search can miss a lower path or form. Of 53 routes that a test searched again, twice as hard and with other potentials, 4 ended with a saddle or a resting form over 0.1 eV lower, and 2 with one that much higher, by up to 23% of the barrier. ", "host": {"name": "ordered Ta₄N₃", "structure": "Nb₄N₃ type, which is rock salt with ordered vacancies on a quarter of the nitrogen sites", "space_group": "I4/mmm (139)", "r²SCAN lattice constants, Å": [4.381, 4.381, 8.578], "r²SCAN bulk modulus, GPa": 324, "supercell": "112 sites, at least 12.26 Å from their images", "formation energy, eV per atom": {"r²SCAN": -1.06, "PBEsol": -1.1, "RPBE": -0.75, "optB86b-vdW": -1.09}, "r²SCAN mean Bader charges, e": {"Ta": 1.41, "N": -1.89}}, "values": {"migration barrier, eV": {"r²SCAN": 4.13, "PBEsol": 4.36, "RPBE": 3.94, "optB86b-vdW": 4.19}, "solution energy, eV": {"r²SCAN": 4.83, "PBEsol": 4.52, "RPBE": 4.56, "optB86b-vdW": 4.45}, "highest saddle over the guest's own element, eV": {"r²SCAN": 8.96, "PBEsol": 8.88, "RPBE": 8.49, "optB86b-vdW": 8.65}, "directions": "That barrier is for travel within the (0 0 1) plane or any equivalent.", "migration barrier in all three dimensions (an upper bound), eV": {"r²SCAN": 4.53, "PBEsol": 4.82, "RPBE": 4.26, "optB86b-vdW": 4.66}, "agreement": "r²SCAN, PBEsol, RPBE and optB86b-vdW put the migration barrier from 3.94 to 4.36 eV, a spread of 10% of r²SCAN's value."}, "rates": {"about": "Each is log₁₀ of a rate in s⁻¹, as ν exp(−E/kT) with that functional's energy. ν is 3.7 THz, the frequency in a sine-shaped well of the limiting hop's r²SCAN height, length and mass. That leaves out the entropy and the number of equivalent hops, which can add two or more decades, and an error of 0.1 eV is 0.75 decades at 400 °C.", "one interstitial's passages over the highest saddle": {"100 °C": {"r²SCAN": -43.2, "PBEsol": -46.3, "RPBE": -40.6, "optB86b-vdW": -44.1}, "400 °C": {"r²SCAN": -18.3, "PBEsol": -20.1, "RPBE": -16.9, "optB86b-vdW": -18.8}, "800 °C": {"r²SCAN": -6.8, "PBEsol": -7.9, "RPBE": -5.9, "optB86b-vdW": -7.1}}}, "the lowest form, in r²SCAN": {"form": "The guest lies off the sites, 1.99 Å from the nearest.", "guest's nearest atoms' distances, Å": {"Ta": [2.39, 2.39, 2.47, 2.47, 2.47, 2.47], "N": [3.07, 3.07, 3.07, 3.07, 3.07, 3.07, 3.07, 3.07, 3.1, 3.1]}, "guest's Bader charge, e": -1.28, "guest's Bader volume, Å³": 16.4, "guest's moment, μB": 0.0, "relaxation volume, Å³": 16.2, "atoms around the guest (x y z from it, Å)": "Ta 0.01 0.00 2.39; Ta 0.00 0.00 -2.39; Ta -2.47 0.00 0.00; Ta 0.00 2.47 0.00; Ta 0.00 -2.47 0.00; Ta 2.47 0.00 0.00; N -2.20 0.00 2.14; N -2.20 0.00 -2.14; N 0.00 2.20 2.14; N 0.00 2.20 -2.14; N 0.00 -2.20 -2.14; N 0.00 -2.20 2.14; N 2.21 0.00 2.14; N 2.20 0.00 -2.14; N -2.19 2.19 0.00; N -2.19 -2.19 0.00; N 2.20 2.19 0.00; N 2.20 -2.19 0.00"}, "the highest saddle, in r²SCAN": {"on a hop in which": "the guest moves 3.14 Å", "guest's nearest atoms' distances, Å": {"Ta": [2.25, 2.27, 2.52, 2.57, 2.84], "N": [2.28, 2.42]}, "guest's Bader charge, e": -0.88, "guest's Bader volume, Å³": 15.9, "guest's moment, μB": 0.0, "relaxation volume, Å³": 20.8, "atoms around the guest (x y z from it, Å)": "Ta 1.35 1.71 0.58; Ta -1.54 -1.55 0.63; N 1.04 1.06 -1.73; N -1.18 -1.27 -1.69; Ta 1.08 -1.32 -1.86; Ta -1.28 1.03 -1.98; Ta 1.02 -1.13 2.40; Ta -1.19 1.01 2.57; N 1.02 1.12 2.61; N -1.16 -1.24 2.64; Ta -1.18 3.15 0.39; Ta 3.16 -1.15 0.41; Ta -3.25 1.04 0.39"}, "path": {"about": "Energies here are r²SCAN's with the quicker settings, over form A, which is the lowest with the final ones. These hops can be repeated without end, and each round advances the guest by 4.38 Å along [0 1 0] on average.", "forms": {"A": {"energy, eV": 0.0, "form": "The guest lies off the sites, 1.99 Å from the nearest."}, "B": {"energy, eV": 0.95, "form": "The guest lies off the sites, 1.98 Å from the nearest. Empty or shared site: N (5.4 Å from the guest). An atom of N (4.5 Å from the guest) lies off the sites, 2.11 Å from an atom of Ta."}, "C": {"energy, eV": 3.22, "form": "The guest lies off the sites, 1.97 Å from the nearest. Empty or shared sites: N (3.0 Å from the guest), N (5.3 Å from the guest). An atom of N (4.2 Å from the guest) lies off the sites, 1.91 Å from an atom of Ta. An atom of N (4.5 Å from the guest) lies off the sites, 2.14 Å from an atom of Ta."}, "D": {"energy, eV": 0.82, "form": "The guest lies off the sites, 1.94 Å from the nearest. Empty or shared site: N (3.2 Å from the guest). An atom of N (4.6 Å from the guest) lies off the sites, 2.15 Å from an atom of Ta."}, "E": {"energy, eV": 2.76, "form": "The guest lies off the sites, 1.81 Å from the nearest. Empty or shared sites: N (2.8 Å from the guest), N (2.9 Å from the guest). An atom of N (3.2 Å from the guest) lies off the sites, 1.88 Å from an atom of Ta. An atom of N (4.5 Å from the guest) lies off the sites, 2.1 Å from an atom of Ta."}, "F": {"energy, eV": 1.54, "form": "The guest lies off the sites, 1.95 Å from the nearest. Empty or shared site: N (3.2 Å from the guest). An atom of N (4.6 Å from the guest) lies off the sites, 2.13 Å from an atom of Ta."}, "G": {"energy, eV": 3.53, "form": "The guest lies off the sites, 1.89 Å from the nearest. Empty or shared sites: N (2.9 Å from the guest), N (2.9 Å from the guest). An atom of N (3.2 Å from the guest) lies off the sites, 1.88 Å from an atom of Ta. An atom of N (4.5 Å from the guest) lies off the sites, 2.12 Å from an atom of Ta."}, "H": {"energy, eV": 1.58, "form": "The guest lies off the sites, 1.99 Å from the nearest. Empty or shared site: N (3.1 Å from the guest). An atom of N (4.5 Å from the guest) lies off the sites, 2.14 Å from an atom of Ta."}, "I": {"energy, eV": 1.3, "form": "The guest is on a site of N, 0.08 Å from its centre. An atom of N (3.3 Å from the guest) lies off the sites, 2.11 Å from an atom of Ta."}}, "hops": [{"from": "A", "to": "B", "in which": "an atom of N moves 3.14 Å", "top, eV": 3.24}, {"from": "B", "to": "C", "in which": "an atom of N moves 1.53 Å", "top, eV": 3.61}, {"from": "C", "to": "D", "in which": "an atom of N moves 1.76 Å", "top, eV": 3.32}, {"from": "D", "to": "E", "in which": "an atom of N moves 1.82 Å", "top, eV": 3.6}, {"from": "E", "to": "F", "in which": "an atom of N moves 1.77 Å", "top, eV": 3.51}, {"from": "F", "to": "G", "in which": "an atom of N moves 1.76 Å", "top, eV": 4.06}, {"from": "G", "to": "H", "in which": "an atom of N moves 1.78 Å", "top, eV": 4.16}, {"from": "H", "to": "I", "in which": "the guest moves 3.14 Å", "top, eV": 4.25}, {"from": "I", "to": "H", "in which": "the guest moves 3.14 Å", "top, eV": 4.25}, {"from": "H", "to": "G", "in which": "an atom of N moves 1.78 Å", "top, eV": 4.16}, {"from": "G", "to": "F", "in which": "an atom of N moves 1.76 Å", "top, eV": 4.06}, {"from": "F", "to": "E", "in which": "an atom of N moves 1.77 Å", "top, eV": 3.51}, {"from": "E", "to": "D", "in which": "an atom of N moves 1.82 Å", "top, eV": 3.6}, {"from": "D", "to": "C", "in which": "an atom of N moves 1.76 Å", "top, eV": 3.32}, {"from": "C", "to": "B", "in which": "an atom of N moves 1.53 Å", "top, eV": 3.61}, {"from": "B", "to": "A", "in which": "an atom of N moves 3.14 Å", "top, eV": 3.24}]}, "notes_on_the_results": {"doubts": ["In r²SCAN this ideal crystal would gain by forming vacancies at any chemical potentials, so a real one probably differs from it, and nothing is given for an equilibrium."]}, "run_times": ["r²SCAN relaxation of the perfect supercell, in our DFT code (112 atoms): 73 s on 16 vCPUs (AMD EPYC).", "r²SCAN single points at the full cutoff, on the fine mesh with a search for lower electronic states, and on the coarse mesh, in our DFT code (112 atoms): 1,028 s on 16 vCPUs (AMD EPYC).", "single points in PBEsol, RPBE, optB86b-vdW, in our DFT code (112 atoms): 108 s on 8 vCPUs (AMD EPYC).", "relaxations of a reference crystal or molecule in each functional, in our DFT code, 8 runs (1 to 7 atoms): 5 to 128 s each on 8 vCPUs (AMD EPYC, Intel Xeon).", "a search for forms and paths with the learned potential PET-MAD-S 1.6, which only proposes structures, 2 runs (113 atoms): 2,291 to 5,832 s each on 8 vCPUs (AMD EPYC).", "a stretch of the search for the lowest path, which is many r²SCAN relaxations and elastic bands, in our DFT code, 3 runs (113 atoms): 396 to 470 s each on one H100.", "a search for forms and paths with the learned potential PET-OMat-S 1.0, which only proposes structures (113 atoms): 1,272 s on 8 vCPUs (Intel Xeon).", "r²SCAN single points at the full cutoff, on the fine mesh with a search for lower electronic states, and on the coarse mesh, in our DFT code, 5 runs (113 atoms): 43 to 56 s each on one H100.", "single points in PBEsol, RPBE, optB86b-vdW, in our DFT code (113 atoms): 36 s on one H100."]}